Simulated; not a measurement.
{"series": "Adsorption of XeF2 on α-Al₂O₃(0001)", "what_changes": "how the surface is ended", "about": "These values are gathered from the members' own records, and the series may have further members that aren't given here. A pair of members is compared in the methods that have both. The methods disagree on it if two put it in opposite orders, each by more than any stated margin, and it's otherwise too close to tell if one is within that margin. Signs are counted likewise. A percentage is null where the mean size is within the margin. Agreement between methods doesn't show that they're right.", "quantities": [{"quantity": "adsorption energy, in eV", "methods_and_checks": ["Plane-wave PAW DFT, with one adsorbate in a periodic slab's cell. A learned potential proposed the poses, r²SCAN+rVV10 relaxed the best, and the other functionals took its lowest structure, which they relaxed again on metals and left as it was elsewhere, so another form may be lower in them. Each value is for the lowest structure found in which the adsorbate stays whole, counted from the clean slab and the free adsorbate, and is negative for binding. A member that reacted in every start, or in effect in its lowest structure, is missing. Reactions weren't searched for and no barrier was calculated, so a member with no remark on a lower product may be only metastable too. Members can also differ in their cell, as each one's coverage shows, and unlike surfaces in their slab's thickness and in how fully they're ended."], "members": [{"member": "bare α-Al₂O₃(0001)", "note": "0.7 per nm²; F bonded to the surface's Al at 1.79 Å; the search also met a lower product of a reaction, at -4.07 eV in r²SCAN+rVV10; its class is unchecked against measurements", "r²SCAN+rVV10": -1.52, "rev-vdW-DF2": -1.35, "RPBE-D3": -1.27, "HSE06-D3": -1.52, "ωB97M-V": -1.5}, {"member": "fluorinated α-Al₂O₃(0001), with 15.3 bridging F per nm²", "note": "0.7 per nm²; no bond to the surface; its class is unchecked against measurements", "r²SCAN+rVV10": -0.27, "rev-vdW-DF2": -0.21, "RPBE-D3": -0.22, "HSE06-D3": -0.3, "ωB97M-V": -0.27}, {"member": "hydroxylated α-Al₂O₃(0001), with 15.3 bridging OH per nm²", "note": "0.7 per nm²; hydrogen-bonded; its class is unchecked against measurements", "r²SCAN+rVV10": -0.56, "rev-vdW-DF2": -0.49, "RPBE-D3": -0.49, "HSE06-D3": -0.59, "ωB97M-V": -0.56}], "agreement": {"margin": 0.05, "all methods": {"on_each_member's_sign": {"agree": 3, "disagree": 0}, "on_each_pair's_order": {"agree": 3, "disagree": 0}}, "rev-vdW-DF2 against r²SCAN+rVV10": {"on_each_member's_sign": {"agree": 3, "disagree": 0}, "on_each_pair's_order": {"agree": 3, "disagree": 0}, "mean_difference": 0.1, "mean_absolute_difference_as_percent_of_the_mean_size": 12.8, "mean_absolute_difference_in_changes_between_members_as_percent_of_their_mean_size": 8.8}, "RPBE-D3 against r²SCAN+rVV10": {"on_each_member's_sign": {"agree": 3, "disagree": 0}, "on_each_pair's_order": {"agree": 3, "disagree": 0}, "mean_difference": 0.123, "mean_absolute_difference_as_percent_of_the_mean_size": 15.7, "mean_absolute_difference_in_changes_between_members_as_percent_of_their_mean_size": 16.0}, "HSE06-D3 against r²SCAN+rVV10": {"on_each_member's_sign": {"agree": 3, "disagree": 0}, "on_each_pair's_order": {"agree": 3, "disagree": 0}, "mean_difference": -0.02, "mean_absolute_difference_as_percent_of_the_mean_size": 2.6, "mean_absolute_difference_in_changes_between_members_as_percent_of_their_mean_size": 2.4}, "ωB97M-V against r²SCAN+rVV10": {"on_each_member's_sign": {"agree": 3, "disagree": 0}, "on_each_pair's_order": {"agree": 3, "disagree": 0}, "mean_difference": 0.00667, "mean_absolute_difference_as_percent_of_the_mean_size": 0.9, "mean_absolute_difference_in_changes_between_members_as_percent_of_their_mean_size": 1.6}}}]}